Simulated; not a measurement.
{"property": "ideal shear strength", "host": "NbSi2", "host_structure": "C40", "load": "shear on (0 0 0 1) along [0 1 -1 0]", "series": ["Ideal strengths of C40 NbSi2", "The ideal strength of C40 crystals in shear on (0 0 0 1) along [0 1 -1 0]"], "definition": "The crystal's (0 0 0 1) planes, whose normal is z, are sheared evenly towards [0 1 -1 0], which is x, with its atoms and the other five stresses relaxed. The ideal strength is the first peak of the true stress against the engineering strain, along a path that keeps the cell's periodicity and the symmetry that the load leaves. It is an upper bound for a crystal with no defects, and real ones usually fail far below it.", "method": "r²SCAN, PBEsol and RPBE each relaxed the crystal and followed its own path, in VASP 6.6.1 (a patched build), in a cell of 9 atoms with 972 k-points and Methfessel–Paxton smearing of 0.2 eV. All values are from plane waves to 600 eV and the PAW datasets Nb_sv_GW and Si. Stresses were corrected for the basis's Pulay stress. An optimiser of ours relaxed whatever the load's symmetry leaves free, until what was left should change the stress by about 1% or 0.02 GPa, though a point, even the peak, can be some 6% high where the crystal is about to give way. The highest point was then nudged, within that symmetry, and relaxed again more tightly. A fall of under 2% or 0.12 GPa isn't counted as a peak. The peak is the highest calculated point, so its strain can be off by half a step, and its stress can be about 2% low. The runs had no spin, and at the highest stress a start from parallel moments found no lower state. r²SCAN's path was tested near its highest stress, and further back if it was unstable there. The test took the phonons by finite displacements (Phonopy), at Γ alone, and long waves in every direction from the elastic constants under that stress. It misses instabilities at other wavevectors, and any that has healed by that strain. Wavevectors are in the conventional cell's reciprocal vectors. There is no spin–orbit coupling, zero-point motion or temperature.", "known_errors": "On the cases calculated so far, the main method missed its check against published measurements, most of them taken from abstracts or at second hand: a crystal's lowest limit in shear differed from the stress at an indenter's first pop-in by 38% (1.9 GPa) at the median of 22 crystals, and was the higher in 12, and the order was right in 83% of the pairs whose measurements differ by over 30%. In a sample of cases, a finer k-mesh with less smearing moved most peaks by under 1%, but several metals' by up to 7%. Where a curve pauses, the mesh can also decide whether that pause counts as the first peak, and so change the value severalfold. Single points in a second code, our DFT code, on the same structures gave most peak stresses within 2%, and all over 1 GPa within 6%. A metal's first slope is less certain than its peak. ", "peak_stress_GPa": {"r2SCAN": 23.0, "PBEsol": 21.9, "RPBE": 20.3}, "agreement": "The methods span 2.7 GPa, or 12% of their mean size.", "strain_at_the_peak_percent": {"r2SCAN": 21.0, "PBEsol": 20.5, "RPBE": 20.1}, "how_the_path_ends": {"r2SCAN, PBEsol and RPBE": "The stress passes through a smooth peak."}, "earlier_instability": "In r²SCAN no tested phonon or long wave is clearly unstable at a strain of 19.7%, where the stress is 100% of its highest.", "peak_stress_over_modulus_under_this_load_r2SCAN": 0.158, "unstrained_crystal": {"space_group": "P6_222 (180)", "conventional_cell_to_which_the_indices_refer": {"r2SCAN": {"a_ang": 4.795, "c_ang": 6.58, "gamma": 120.0}, "PBEsol": {"a_ang": 4.77, "c_ang": 6.575, "gamma": 120.0}, "RPBE": {"a_ang": 4.832, "c_ang": 6.639, "gamma": 120.0}}, "modulus_under_this_load_from_the_elastic_constants_r2SCAN_GPa": 146, "the_same_from_a_parabola_through_the_path's_first_three_points_r2SCAN_GPa": 146, "structure_r2SCAN": {"cell_ang": [[0.0, -4.795, 0.0], [4.153, 2.398, 0.0], [0.0, 0.0, 6.58]], "atoms_ang": ["Nb 0.000 -2.398 3.290", "Nb 2.077 1.199 1.097", "Nb 2.077 -1.199 5.483", "Si 1.315 0.000 3.290", "Si 3.495 -1.259 1.097", "Si 3.495 1.259 5.483", "Si 2.838 -2.398 3.290", "Si 0.658 -1.139 1.097", "Si 0.658 -3.657 5.483"]}}, "path_r2SCAN": {"columns": ["strain_percent", "stress_GPa", "energy_meV_per_atom", "volume_change_percent", "strain_along_z_percent", "the_Si–Si_bond_that_stretches_most_ang"], "rows": ["0.0 | 0.0 | 0.0 | 0.0 | 0.0 | 2.557", "1.4 | 2.04 | 1.3 | 0.0 | 0.0 | 2.563", "3.5 | 5.07 | 8.1 | 0.0 | 0.1 | 2.574", "7.0 | 9.97 | 32.1 | 0.0 | 0.2 | 2.596", "10.5 | 14.6 | 71.3 | 0.2 | 0.5 | 2.625", "14.0 | 18.6 | 124.2 | 0.4 | 1.0 | 2.661", "17.5 | 21.6 | 188.0 | 0.7 | 1.6 | 2.704", "19.7 | 22.9 | 231.3 | 0.9 | 1.9 | 2.727", "20.4 | 23.0 | 245.2 | 1.0 | 2.0 | 2.759", "21.0 | 23.0 | 257.5 | 1.1 | 2.1 | 2.782", "21.4 | 22.4 | 264.7 | 1.2 | 2.0 | 2.825", "21.9 | 21.9 | 272.5 | 1.2 | 2.0 | 2.834", "22.8 | 20.3 | 285.8 | 1.5 | 1.9 | 2.896", "24.5 | 19.0 | 314.7 | 1.7 | 1.8 | 2.97"]}, "tests_of_stability_r2SCAN": {"columns": ["strain_percent", "lowest_phonon", "stiffness_of_the_softest_long_wave_GPa"], "rows": ["19.7 | 2.88 THz at Γ | 33.1"]}, "path_PBEsol_strain_percent_and_stress_GPa": "0.0 0.0; 1.4 1.93; 3.5 4.81; 7.0 9.5; 10.5 13.9; 14.0 17.7; 17.5 20.6; 19.9 21.9; 20.5 21.9; 21.0 21.9; 21.9 21.3; 22.8 20.1; 24.5 18.5", "path_RPBE_strain_percent_and_stress_GPa": "0.0 0.0; 1.4 1.83; 3.5 4.55; 7.0 8.96; 10.5 13.1; 14.0 16.6; 17.5 19.3; 19.2 20.2; 20.1 20.3; 21.0 20.2; 24.5 17.1", "at_the_highest_stress_r2SCAN": {"space_group": "C2 (5)", "stresses_xx_yy_zz_yz_xz_xy_GPa_tension_positive": [0.0, 0.01, -0.02, 0.0, 23.0, 0.0], "bonds_in_the_cell_with_their_lengths_unstrained_and_here_ang": ["3 Si–Si: 2.56 to 2.78", "4 Nb–Si: 2.61 to 2.78", "2 Nb–Si: 2.61 to 2.76", "1 Si–Si: 2.63 to 2.78", "2 Nb–Si: 2.61 to 2.66", "2 Nb–Si: 2.73 to 2.76", "2 Nb–Si: 2.73 to 2.75", "11 more sets", "1 Si–Si: 2.56 to 2.49", "2 Si–Si: 2.84 to 2.75", "2 Nb–Si: 2.61 to 2.51"], "new_neighbours_ang": ["2 Si–Si: 2.82", "2 Nb–Nb: 2.94"], "structure": {"cell_ang": [[0.0, -4.742, 0.0], [4.158, 2.371, 0.0], [1.382, 0.0, 6.716]], "atoms_ang": ["Nb 0.691 -2.450 3.358", "Nb 2.204 1.215 1.082", "Nb 3.336 -1.156 5.634", "Si 2.079 -0.089 3.394", "Si 3.636 -1.175 1.133", "Si 4.751 1.275 5.572", "Si 3.461 -2.460 3.322", "Si 0.789 -1.097 1.144", "Si 1.904 -3.547 5.583"]}}, "run_times": ["r²SCAN relaxation of the crystal, in VASP (9 atoms): 661 s on 32 vCPUs (AMD EPYC).", "r²SCAN relaxations along the path, in VASP, 5 runs (9 atoms): 484 to 1,756 s each on 32 vCPUs (AMD EPYC).", "r²SCAN single point at the peak, and a trial of moments, in VASP (9 atoms): 615 s on 32 vCPUs (AMD EPYC).", "r²SCAN phonons and stiffness of the unstrained crystal, in VASP (36 atoms): 7,608 s on 32 vCPUs (AMD EPYC).", "r²SCAN phonons and stiffness of the strained crystal, in VASP (9 atoms): 8,214 s on 32 vCPUs (AMD EPYC).", "PBEsol relaxation of the crystal, in VASP (9 atoms): 106 s on 32 vCPUs (Intel Xeon).", "PBEsol relaxations along the path, in VASP, 2 runs (9 atoms): 564 to 1,313 s each on 32 vCPUs (AMD EPYC).", "RPBE relaxation of the crystal, in VASP (9 atoms): 180 s on 32 vCPUs (AMD EPYC).", "RPBE relaxations along the path, in VASP, 2 runs (9 atoms): 340 to 1,305 s each on 32 vCPUs (AMD EPYC)."]}